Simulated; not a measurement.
{"reaction": "TaBr5 + SiH2Cl2 → TaHBr4 + SiHBrCl2", "what": "Exchange of ligands in the gas: Br on Ta changes places with H on the Si of SiH2Cl2.", "about": "One reaction of two uncharged molecules in the gas. The first is a precursor for atomic layer or chemical vapour deposition, a fragment of one or the product of its earlier exchanges, and the other a co-reactant, etchant, by-product or radical that it may meet. Such reactions run where doses overlap, and are only analogues of those on a surface. The reaction was listed by rule, so the same pair may react faster in another way, and its molecules may never have been made. Each is taken as a monomer, though some, such as BH3 and many of Al's, dimerise. Formulas show which atoms are joined, and no multiple bonds.", "method": {"program": "PySCF 2.15.1, in Gaussian basis sets with density fitting. Elements beyond Kr have scalar-relativistic core potentials, and lighter ones no relativity.", "search": "The learned potential OrbMol-v2 searched each molecule's shapes, conformers and spins. It sought the path from random guesses with the bonds half made, and by drawing the free molecules together, and followed each saddle down on both sides. Isomers of one complex are taken to interconvert freely.", "structures": "The lowest few forms of each molecule and the lowest path's saddles were relaxed in ωB97X-D3(BJ), in def2-TZVP with def2-SVP on C and H. So were that path's intermediates, and the reactants' complex and the deepest one where the potential binds them by over 34 kJ/mol, in one whole spin. That functional also gave the harmonic vibrations (by finite differences), the dipoles, the Mayer bond orders and the Hirshfeld charges, whose free atoms are spherical, spin-restricted Hartree–Fock ones.", "energies": "Single points on those structures in def2-TZVPD, with no counterpoise correction. ωB97M-V is the main method, and each molecule has the spin that is lowest in it. Open shells are unrestricted, and so is a singlet saddle, pair's complex or molecule with a partly filled d shell, where ωB97X-D3(BJ) finds that lower. Those states were tested for stability only in that functional, from which the others start. The d⁰ molecules of Cr, Ru and Os were tested too, unless a doubt says otherwise, but are taken as open shells only where all four functionals prefer that by 8 kJ/mol or more, since exact exchange favours it. Other singlet molecules are restricted and untested. r²SCAN has no exact exchange, and usually puts barriers too low. Spin–orbit coupling is left out, but for the levels of free O, OH and halogen atoms, which are from separate first-order PBE0 runs in our DFT code.", "CCSD(T)": "On restricted Hartree–Fock orbitals with a frozen core, in def2-TZVPP, plus MP2's change on going to def2-QZVPP. It isn't extrapolated to a complete basis. Transition metals' outer s and p shells, and the d shells of Ga to Br and In to I, are correlated in these valence bases with no counterpoise correction, which overbinds their saddles and complexes (by up to 26 kJ/mol, or 39%, in a few tests in MP2).", "thermal_terms": "Ideal gases at 1 bar, of rigid rotors with unscaled harmonic vibrations, each in one conformer. The entropy of modes under about 100 cm⁻¹ is damped by Grimme's formula. All the methods share these terms.", "rates": "Transition-state theory from the free reactants over each saddle, with Eckart's tunnelling. That is in series with their meeting, as hard spheres 5 Å across, and with the products' parting, by detailed balance with such a meeting (or for a single product, with its falling apart at kT/h). They're forward rates, in the limit of high pressure, with any complex in a steady state. An error of 10 kJ/mol changes one eightfold at 300 °C. The shared entropies' error can be tenfold too, and isn't in the spread."}, "known_errors": ["Against measurements on small molecules, ωB97M-V missed three of our five marks. Its reaction enthalpies are off by 7 kJ/mol on average (8%) in 27 cases with no transition metal, which passed, and by 20 (24%) in 14 with one, which missed. Its 16 rates of abstraction are off threefold on average, which passed. Its 12 other rates are off twentyfold, and their changes between like cases by 106%, which missed. The worst are its only two of transition metals: Ti(NMe2)4 with NH3 is ten million times too slow, for no known reason, and Fe(CO)4 with H2, which changes spin, 20,000 times too fast. Its 20 activation energies are off by 7 kJ/mol (42%), which missed. In that order CCSD(T), which lacks that Ti case, is off by 6%, 16%, elevenfold, eightfold and 21%. Four more cases have no calculated rate. Nearly all the rates are of silanes and germanes, and none is of Mo, W, Ru, Rh or Ir, nor of an exchange between centres, a silylation, an addition to an oxo or a transfer of O.", "In 47 random cases with a rate, most of them small, a separate search from other random starts gave one over ten times higher in 1 (2%), by 300,000 times, and over ten times lower in 2.", "DFT refines only the potential's lowest saddle for a stage, unless that fails. "], "molecules": {"TaBr5": {"spin": "singlet", "reacting_bonds": ["Ta–Br 2.46 Å, order 1.15"], "charges_e": ["Ta +0.48"], "dipole_D": 0.01, "symmetry_number": 6}, "SiH2Cl2": {"spin": "singlet", "reacting_bonds": ["Si–H 1.47 Å, order 0.94"], "charges_e": ["Si +0.35"], "dipole_D": 1.23, "symmetry_number": 2}, "TaHBr4": {"spin": "singlet", "reacting_bonds": ["Ta–H 1.72 Å, order 0.95"], "charges_e": ["Ta +0.47"], "dipole_D": 0.52, "symmetry_number": 2}, "SiHBrCl2": {"spin": "singlet", "reacting_bonds": ["Si–Br 2.19 Å, order 1.21"], "charges_e": ["Si +0.33"], "dipole_D": 0.79, "symmetry_number": 1}}, "reaction_enthalpy_at_298_K_kJ_mol": {"ωB97M-V": 19.6, "PW6B95-D3(BJ)": 31.5, "PBE0-D3(BJ)": 26.1, "r²SCAN-D4": 29.5, "CCSD(T)": 28.8, "range": "11.9 kJ/mol, 44% of their mean size", "signs": "agree"}, "of_which_zero_point_kJ_mol": 0.1, "reaction_entropy_at_298_K_J_mol_K": 19.6, "ωB97M-V_reaction_free_energy_at_1_bar_kJ_mol": {"100 °C": 12.1, "200 °C": 10.0, "300 °C": 7.8, "400 °C": 5.6}, "paths": [{"whole_spin": "singlet", "tries": 192, "path": "The lowest found. A lower one may exist.", "stages": [{"saddle_between": "the reactants' complex and the products' complex, by descents in DFT", "imaginary_mode_cm-1": "52i", "enthalpy_over_the_free_reactants_at_298_K_kJ_mol": {"ωB97M-V": 63.9, "PW6B95-D3(BJ)": 53.7, "PBE0-D3(BJ)": 52.9, "r²SCAN-D4": 63.9, "range": "11.0 kJ/mol, 19% of their mean size", "signs": "agree"}, "of_which_zero_point_kJ_mol": 3.5, "entropy_at_298_K_J_mol_K": -178.1, "parting": ["Ta–Br 2.69 Å, order 0.55", "Si–H 1.68 Å, order 0.43"], "forming": ["Ta–H 1.87 Å, order 0.46", "Si–Br 2.41 Å, order 0.77"], "other_bonds_between_the_two": ["Ta–Si 3.27 Å, order 0.16"], "charge_on_the_first_reactants_atoms_e": 0.1, "structure_Å": "Ta 0.00 0.00 0.00; Br 0.09 2.03 1.28; Br -0.17 -2.58 -0.74; Br -2.44 -0.04 0.00; Br 2.34 -0.52 0.47; Br 0.28 0.58 -2.33; Cl -2.24 -2.60 2.35; Si -0.34 -2.80 1.65; H -0.28 -1.13 1.47; H -0.21 -4.25 1.46; Cl 1.11 -2.51 3.07"}]}], "rates": {"°C": [100, 200, 300, 400], "log10_rate_constant_cm3_per_molecule_and_s": {"ωB97M-V": [-24.8, -22.8, -21.4, -20.5], "PW6B95-D3(BJ)": [-23.3, -21.6, -20.5, -19.7], "PBE0-D3(BJ)": [-23.2, -21.5, -20.4, -19.7], "r²SCAN-D4": [-24.8, -22.8, -21.4, -20.5], "range": [1.6, 1.3, 1.0, 0.8]}, "ωB97M-V_log10_chance_per_collision": [-15.1, -13.2, -11.9, -11.0], "ωB97M-V_limited_at_300_°C_by": "a saddle", "ωB97M-V_tunnelling_factor_at_the_highest_saddle": [1.0, 1.0, 1.0, 1.0]}, "run_times": ["search over shapes, conformers and spins, with the learned potential OrbMol-v2, 4 runs (5 to 6 atoms): 13 to 25 s each on 4 vCPUs (AMD EPYC, Intel Xeon).", "ωB97X-D3(BJ) relaxations and vibrations, and single points in four functionals, in PySCF, 3 runs (5 to 6 atoms): 123 to 1,615 s each on 8 vCPUs (AMD EPYC).", "ωB97X-D3(BJ) relaxations and vibrations, and single points in four functionals, in PySCF (5 atoms): 66 s on 4 vCPUs (AMD EPYC).", "search for a reaction's path, with the learned potential OrbMol-v2, 2 runs (11 atoms): 239 to 415 s each on 16 vCPUs (AMD EPYC, Intel Xeon).", "ωB97X-D3(BJ) saddle search and vibrations, and single points in four functionals, in PySCF (11 atoms): 8,763 s on 16 vCPUs (AMD EPYC).", "CCSD(T) in a triple-zeta basis, and MP2 in that and a quadruple-zeta one, in PySCF (6 atoms): 2,667 s on 32 vCPUs (AMD EPYC).", "CCSD(T) in a triple-zeta basis, and MP2 in that and a quadruple-zeta one, in PySCF (5 atoms): 63 s on 4 vCPUs (AMD EPYC).", "CCSD(T) in a triple-zeta basis, and MP2 in that and a quadruple-zeta one, in PySCF (6 atoms): 1,261 s on 16 vCPUs (AMD EPYC).", "CCSD(T) in a triple-zeta basis, and MP2 in that and a quadruple-zeta one, in PySCF (5 atoms): 159 s on 8 vCPUs (Intel Xeon)."]}